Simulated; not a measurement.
{"formula": "K2PdRh2O6", "space_group": "C2/m", "property": "Bader charges", "method": {"name": "r²SCAN, with Bader's analysis of the density", "program": "our DFT code", "known_error": "In our tests on over 100 crystals, our DFT code's and VASP's mean charges of an element differed by 0.01 e in the median, and by about 0.3 e at most, in perchlorates, where our DFT code's match a calculation with all the electrons."}, "notes": ["A Bader charge is not an oxidation state: in a salt it's usually smaller, and in an alloy it also counts how the atoms share the space.", "Our own script averages the atoms' charges, and gives any maximum of the density on a bond between two like atoms of a non-metal or metalloid to those atoms."], "caution": "The crystal's structure or ground state is in some doubt; see the notes after the results.", "structure": {"cell": {"a": 5.376, "b": 9.322, "c": 6.233, "beta": 107.04}, "sites": [["K", "4g", 0, 0.1681, 0], ["Pd", "2c", 0, 0, 0.5], ["Rh", "4h", 0, 0.3337, 0.5], ["O", "4i", 0.2753, 0, 0.3324], ["O", "8j", 0.2226, 0.166, 0.6667]], "relaxed_in": "r²SCAN", "starting_structure": "a guess, made by putting other elements into another crystal's structure, and relaxing or resizing it with learned potentials"}, "values": {"mean_charges_e": {"K": 0.85, "Pd": 1.38, "Rh": 1.35, "O": -0.96}, "mean_basin_volumes_Å3": {"K": 17.8, "Pd": 11.8, "Rh": 12.4, "O": 12.3}}, "ground_state": {"method": "r²SCAN", "program": "our DFT code", "energy_above_hull_meV_per_atom": 0, "magnetic_order": "none"}, "notes_on_the_results": {"notes": ["The remaining notes are on the crystal's structure and ground state.", "In our tests on compounds of Rh, Ir, Pd, Pt or Au with oxygen or a halogen, so narrow a gap in r²SCAN was typically 45 to 65% narrower than HSE06's, which may itself be too wide."]}, "run_times": {"this_property": ["Our DFT code, r²SCAN single point with Bader charges (11 atoms, 240 k-points): 48 s on 4 vCPUs (Intel Xeon)."]}}